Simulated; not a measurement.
{"material": "amorphous Si₇₉Sc₁₁Ti₁₀ oxide", "family": "silicate, aluminate and oxynitride glasses", "design": {"Al": 0, "Mg": 0, "Sr": 0, "La": 0, "Y": 0, "Sc": 11, "Ta": 0, "Ti": 10, "nitrogen": 0}, "nominal_atomic_percent": {"Si": 26.82, "Sc": 3.73, "Ti": 3.4, "O": 66.04}, "method": "One small cell of this glass, which a learned potential quenched from the melt. r²SCAN in the DFT code relaxed the atoms without spin, in a cell whose volume the potential had set, and HSE06 was run on the result. A gap lies between a cell's highest filled and lowest empty levels at Γ, so tail and defect states count. The formation energy is from the elements' crystals and O₂ and N₂ molecules, with no correction. The quench is many orders of magnitude faster than any real melt's, and the glass has no hydrogen or pores, so a deposited film may be denser or lighter. This composition may crystallise or unmix when it is really melted.", "check_against_measurements": "None of these values has been checked against measurements.", "atoms_in_the_cell": {"O": 53, "Sc": 2, "Si": 22, "Ti": 3}, "shows_crystalline_order": false, "formation_energy_ev_per_atom": -2.987, "r2scan_gap_ev": 3.52, "hse06_gap_ev": 4.852, "relaxation": {"converged": true, "steps": 8, "energy_change_ev": -0.107, "largest_force_left_ev_per_angstrom": 0.05}, "structure_from_the_learned_potential": {"cubic_cell_side_angstrom": 10.683, "positions_angstrom": {"O": [[0.944, 1.599, 1.811], [2.649, 7.733, 3.374], [3.667, 7.419, 10.118], [1.156, 9.999, 6.651], [9.333, 9.505, 6.197], [0.842, 7.961, 8.803], [4.15, 6.381, 7.691], [7.184, 2.181, 0.52], [6.475, 0.001, 1.606], [7.295, 4.715, 0.387], [3.466, 9.053, 7.978], [8.965, 3.191, 7.283], [1.344, 6.092, 0.523], [6.748, 9.945, 6.509], [0.148, 4.115, 1.811], [7.17, 7.209, 10.46], [10.156, 5.192, 8.727], [4.257, 8.649, 5.412], [10.194, 2.657, 3.845], [5.702, 8.424, 8.592], [2.501, 1.13, 8.282], [7.412, 6.573, 2.35], [8.81, 0.191, 0.159], [8.468, 1.1, 5.328], [6.84, 3.438, 8.752], [3.103, 3.867, 8.003], [7.443, 6.963, 5.007], [7.497, 6.899, 7.791], [7.014, 9.0, 3.498], [9.43, 6.16, 0.794], [6.044, 0.759, 4.13], [4.498, 0.653, 6.31], [0.661, 2.876, 8.312], [4.492, 9.584, 2.989], [8.361, 8.993, 9.093], [0.319, 6.516, 2.886], [2.099, 9.935, 10.311], [5.197, 7.093, 3.558], [7.302, 4.839, 6.382], [8.659, 0.994, 2.616], [2.034, 3.412, 3.562], [10.638, 0.171, 4.323], [4.336, 2.624, 4.586], [3.389, 4.796, 5.557], [2.067, 2.546, 6.039], [1.647, 5.903, 7.064], [0.481, 8.431, 4.565], [9.185, 3.107, 9.885], [0.848, 8.881, 1.795], [10.652, 10.567, 9.273], [9.596, 6.527, 6.427], [8.427, 0.6, 7.996], [6.427, 2.409, 6.312]], "Sc": [[1.832, 7.869, 10.636], [0.619, 0.006, 0.743]], "Si": [[4.187, 7.705, 8.661], [7.99, 6.311, 6.367], [3.118, 5.251, 7.102], [6.799, 7.377, 3.602], [7.832, 6.172, 0.847], [0.705, 2.915, 2.737], [0.106, 9.698, 5.468], [9.454, 1.24, 4.037], [8.213, 10.647, 6.482], [7.78, 0.879, 1.251], [7.215, 7.88, 9.009], [0.147, 5.683, 1.488], [7.349, 3.434, 7.174], [4.088, 8.24, 3.84], [2.929, 3.359, 4.907], [5.991, 10.207, 3.078], [1.049, 7.933, 3.142], [2.113, 2.581, 7.672], [7.609, 3.39, 10.209], [9.942, 3.602, 8.526], [5.37, 1.639, 5.332], [9.046, 10.442, 9.248]], "Ti": [[0.159, 6.587, 7.786], [4.936, 9.661, 6.748], [1.758, 10.14, 8.433]]}}, "structure_relaxed_by_dft": {"cubic_cell_side_angstrom": 10.683, "positions_angstrom": {"O": [[0.929, 1.59, 1.831], [2.669, 7.75, 3.362], [3.691, 7.394, 10.105], [1.092, 9.974, 6.665], [9.305, 9.469, 6.173], [0.876, 7.985, 8.791], [4.148, 6.362, 7.679], [7.165, 2.217, 0.513], [6.449, 0.051, 1.615], [7.293, 4.733, 0.391], [3.472, 9.032, 7.953], [8.961, 3.242, 7.28], [1.329, 6.079, 0.499], [6.749, 9.948, 6.521], [0.132, 4.102, 1.821], [7.183, 7.209, 10.452], [10.147, 5.226, 8.74], [4.313, 8.686, 5.392], [10.21, 2.639, 3.875], [5.704, 8.395, 8.578], [2.427, 1.097, 8.282], [7.419, 6.601, 2.347], [8.753, 0.208, 0.151], [8.466, 1.077, 5.321], [6.838, 3.483, 8.746], [3.121, 3.817, 8.001], [7.47, 7.007, 5.006], [7.562, 6.915, 7.778], [7.003, 9.024, 3.489], [9.438, 6.164, 0.808], [6.024, 0.767, 4.151], [4.511, 0.656, 6.335], [0.649, 2.897, 8.306], [4.495, 9.6, 2.973], [8.363, 9.007, 9.089], [0.35, 6.493, 2.891], [2.124, 9.91, 10.303], [5.209, 7.105, 3.565], [7.277, 4.867, 6.365], [8.637, 1.028, 2.609], [2.035, 3.409, 3.559], [10.596, 0.122, 4.289], [4.319, 2.625, 4.619], [3.347, 4.795, 5.565], [2.05, 2.531, 6.041], [1.644, 5.849, 7.141], [0.505, 8.393, 4.582], [9.175, 3.146, 9.884], [0.863, 8.857, 1.797], [10.65, 10.553, 9.333], [9.635, 6.478, 6.393], [8.472, 0.6, 7.982], [6.427, 2.432, 6.315]], "Sc": [[1.864, 7.836, 10.62], [0.697, 10.659, 0.763]], "Si": [[4.187, 7.689, 8.65], [8.027, 6.311, 6.346], [3.126, 5.212, 7.125], [6.808, 7.402, 3.602], [7.837, 6.18, 0.847], [0.7, 2.91, 2.748], [0.077, 9.671, 5.45], [9.445, 1.235, 4.027], [8.215, 10.631, 6.481], [7.757, 0.917, 1.247], [7.224, 7.875, 8.994], [0.157, 5.676, 1.488], [7.349, 3.473, 7.174], [4.107, 8.258, 3.822], [2.902, 3.355, 4.916], [5.987, 10.232, 3.078], [1.059, 7.916, 3.143], [2.095, 2.563, 7.671], [7.599, 3.417, 10.202], [9.935, 3.63, 8.526], [5.367, 1.655, 5.347], [9.044, 10.459, 9.263]], "Ti": [[0.173, 6.583, 7.787], [4.934, 9.665, 6.753], [1.72, 10.085, 8.44]]}}, "run_times": ["a learned potential's quench at 7 K/ps in LAMMPS, 4 melts to a run, 4 runs (398 to 400 atoms): 4,223 to 4,331 s each on 4 vCPUs (AMD EPYC).", "a learned potential's quench of 6 small cells in LAMMPS (80 atoms): 216 s on 4 vCPUs (AMD EPYC).", "r²SCAN relaxation, 6 runs (79 to 82 atoms): 36 to 82 s each on 16 vCPUs (AMD EPYC).", "r²SCAN single point, 6 runs (79 to 82 atoms): 6 to 10 s each on 16 vCPUs (AMD EPYC, Intel Xeon).", "HSE06 single point, 6 runs (79 to 82 atoms): 12 to 26 s each on 16 vCPUs (AMD EPYC, Intel Xeon)."]}